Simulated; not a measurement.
{"material": "Pmn2₁ Ag₃PS₄(010) on Pnma Cd₂GeAs₄(100)", "family": "junctions of semiconductors and insulators", "design": {"substrate": "Cd2GeAs4", "film": "Ag3PS4", "fit": 1}, "method": "One abrupt interface between two stoichiometric slabs in vacuum, at 0 K, with the film strained to the substrate. Indices are on the axes of each space group's standard setting. Each crystal was relaxed beforehand in r²SCAN+rVV10 in VASP. The learned potential PET-MAD ranked its faces and endings, and with D3 chose the arrangement, and but for magnetic metals and some other magnets set the film's thinning and inner displacements and each slab's far face, which DFT holds as they are. r²SCAN+rVV10 in our DFT code (PAW, 480 eV, dipole correction) relaxed up to 6 Å on each side of the interface, and the same atoms of each slab alone, for up to three pairs of endings. The values are those of the pair with the highest work of separation less the cost of its two cuts, which is the potential's less what the bare slabs gain in DFT. Band edges are those of the unstrained bulk crystals in HSE06, plus any spin–orbit shift, lined up by the atoms' potentials in each slab's middle, and followed to the interface along any field there. The spin–orbit shifts of Cd₂GeAs₄ and Ag₃PS₄ are from r²SCAN in VASP.", "check_against_measurements": {"summary": "The valence offsets were compared with published measurements on 103 pairs, whatever face was measured, and the conduction offsets on 40, many of them derived from measured gaps. They were 0.91 and 0.93 eV off (root mean square). Half of the valence offsets were within 0.38 eV, but 19 missed by over 1 eV, and the worst by 3.9 eV. Sorted afterwards, those with a face that is said to be made neutral by a partly filled plane, or with a warning of a field, did no better than predicting no change, and those with a gap of over 6 eV were about 1.2 eV off. The work and the dipole are unchecked. About a fifth of the library was added after this comparison: most of its magnets, ordered alloys and semimetals, every crystal of over 24 atoms, and those with Pr, Nd or a noble gas.", "properties": {"valence offset": {"bar": "missed, with a mean error in a change of 0.92 eV, against a bar of 0.35 and 1.76 for predicting no change", "least_change_taken_as_resolved": "0.95 eV"}, "conduction offset": {"bar": "missed, with a mean error in a change of 0.70 eV, against a bar of 0.35 and 1.42 for predicting no change", "least_change_taken_as_resolved": "0.95 eV"}}}, "warnings": ["Only those faces of Cd₂GeAs₄ that have small cells were tried, so it may have one of lower energy.", "Nothing tests how far the two crystals would react in time, or whether this interface could be grown. Other faces, endings or oxygen contents can give very different values."], "caution": "Some of these results are doubtful; see the notes after them.", "substrate": {"formula": "Cd2GeAs4", "space_group": "Pnma", "lattice_lengths_A": [7.23, 7.416, 12.73], "face": "(100)", "cells_in_the_ending": 1, "outer_planes_before_relaxing": "Cd₂GeAs₂, As₂ at 0.5 Å, GeAs₂ at 1.2 Å, Cd₂As₂ at 1.5 Å", "on_the_relaxed_bare_face": "each element's outermost atom lies at a depth of 0.0 Å for As, 0.3 Å for Ge and 1.0 Å for Cd", "hse06_gap_eV": 0.73, "r2scan_rvv10_gap_without_spin_orbit_coupling_eV": 0.57, "spin_orbit_coupling_included": true, "bare_ionisation_energy_eV": 5.1, "bare_electron_affinity_eV": 4.37}, "film": {"formula": "Ag3PS4", "space_group": "Pmn2_1", "lattice_lengths_A": [7.557, 6.855, 6.489], "face": "(010)", "cells_in_the_ending": 1, "outer_planes_before_relaxing": "S₂, Ag₂ at 0.3 Å, PS at 1.0 Å, Ag at 1.4 Å", "on_the_relaxed_bare_face": "each element's outermost atom lies at a depth of 0.0 Å for S, 1.0 Å for Ag and 1.1 Å for P", "note": "The lattice lengths are the unstrained crystal's, and the bare levels the strained film's.", "hse06_gap_eV": 2.3, "r2scan_rvv10_gap_without_spin_orbit_coupling_eV": 1.55, "spin_orbit_coupling_included": true, "bare_ionisation_energy_eV": 6.18, "bare_electron_affinity_eV": 3.88}, "fit": "2 cells of Ag₃PS₄(010) on 1 of Cd₂GeAs₄(100), with [100] along [010], in 94.4 Å² and 226 atoms; the film is strained by −1.9% and −1.9% in the plane and +2.3% along its normal", "values": {"valence_offset_eV": -0.75, "conduction_offset_eV": 0.81, "work_of_separation_J_per_m2": 0.58, "shortest_distance_across_A": 2.54, "interface_dipole_eV": 0.32, "alignment": "straddling (type I), with the lower conduction edge in Cd₂GeAs₄ and the higher valence edge in Cd₂GeAs₄"}, "standard_errors": {}, "definitions": {"valence_offset_eV": "The film's valence edge less the substrate's.", "conduction_offset_eV": "The film's conduction edge less the substrate's.", "work_of_separation_J_per_m2": "The energy to part the interface into two relaxed slabs, with the film still strained.", "shortest_distance_across_A": "The shortest distance between an atom of the substrate and one of the film.", "interface_dipole_eV": "How far joining raises the film's levels against the substrate's, from where a common vacuum level puts them."}, "search": ["the learned potential PET-MAD, with D3's dispersion, relaxed 32 placings, and has a work of separation of 0.55 J/m² for this one", "Cd₂GeAs₄ ends, before relaxing and in one cell of its face, in Cd₂GeAs₂, As₂ at 0.5 Å, GeAs₂ at 1.2 Å, Cd₂As₂ at 1.5 Å", "Ag₃PS₄ ends, before relaxing and in one cell of its face, in S₂, Ag₂ at 0.3 Å, PS at 1.0 Å, Ag at 1.4 Å"], "other_endings": [], "bonding": "shortest distance across 2.54 Å (Ag–As, the film's atom first); contacts within 1.17 times their covalent radii and 0.7 Å of both atoms' shortest: Ag–As 2.1 per nm² at 2.54–2.64 Å, Ag–Ge 1.1 per nm² at 2.59 Å, S–Cd 1.1 per nm² at 2.87 Å", "structure": {"cell_A": [[7.416, 0.0, 0.0], [0.0, 12.73, 0.0], [0.0, 0.0, 67.2]], "symbols": "As As Cd Cd Ge As As As As Ge Cd Cd As As As As Cd Cd Ge As As As As Ge Cd Cd As As As As Cd Cd Ge As As As As Ge Cd Cd As As As As Cd Cd Ge As As As As Ge Cd Cd As As As As Cd Cd Ge As As As As Ge Cd Cd As As As As Cd Cd Ge As As As As Ge Cd Cd As As As As Cd Cd Ge As As As As Ge Cd Cd As As S S Ag Ag P S Ag S S Ag S P Ag Ag S S S S Ag Ag P S Ag S S Ag S P Ag Ag S S S S Ag Ag P S Ag S S Ag S P Ag Ag S S S S Ag Ag P S Ag S S Ag S P Ag Ag S S S S Ag Ag P S Ag S S Ag S P Ag Ag S S S S Ag Ag P S Ag S S Ag S P Ag Ag S S S S Ag Ag P S Ag S S Ag S P Ag Ag S S S S Ag Ag P S Ag S S Ag S P Ag Ag S S", "substrate_atoms": 98, "positions_from_the_learned_potential_A": [[1.86, 5.37, 7.93], [1.85, 12.38, 7.65], [0.33, 1.64, 8.55], [3.38, 1.64, 8.55], [5.56, 5.44, 7.82], [3.79, 8.62, 8.26], [7.34, 8.62, 8.25], [3.71, 4.21, 9.01], [7.41, 4.22, 9.01], [1.86, 7.5, 9.22], [0.1, 11.1, 9.29], [3.6, 11.1, 9.29], [5.57, 0.37, 9.43], [5.56, 7.47, 9.44], [1.85, 0.99, 11.51], [1.86, 6.88, 11.61], [0.18, 4.73, 11.6], [3.53, 4.73, 11.6], [5.56, 1.03, 11.73], [3.79, 10.51, 11.96], [7.33, 10.51, 11.96], [3.61, 2.23, 12.62], [0.1, 2.23, 12.62], [1.85, 11.68, 12.87], [7.23, 8.02, 12.96], [3.9, 8.02, 12.96], [5.56, 5.85, 12.97], [5.56, 11.75, 13.13], [1.85, 5.38, 15.08], [1.85, 12.22, 15.24], [0.19, 1.66, 15.25], [3.52, 1.66, 15.25], [5.56, 5.31, 15.34], [3.81, 8.59, 15.59], [7.32, 8.59, 15.59], [3.61, 4.14, 16.24], [0.1, 4.14, 16.24], [1.85, 7.42, 16.49], [7.23, 11.07, 16.58], [3.9, 11.07, 16.58], [5.56, 0.51, 16.59], [5.56, 7.35, 16.74], [1.85, 0.98, 18.7], [1.85, 6.88, 18.85], [0.19, 4.71, 18.86], [3.52, 4.71, 18.86], [5.56, 1.05, 18.95], [3.81, 10.5, 19.2], [7.32, 10.5, 19.2], [3.61, 2.23, 19.85], [0.1, 2.23, 19.85], [1.85, 11.68, 20.1], [7.23, 8.02, 20.19], [3.9, 8.02, 20.19], [5.56, 5.85, 20.2], [5.56, 11.75, 20.36], [1.85, 5.38, 22.31], [1.85, 12.22, 22.47], [0.19, 1.66, 22.48], [3.52, 1.66, 22.48], [5.56, 5.31, 22.57], [3.81, 8.59, 22.82], [7.32, 8.59, 22.82], [3.61, 4.14, 23.47], [0.1, 4.14, 23.47], [1.85, 7.42, 23.72], [7.23, 11.07, 23.81], [3.9, 11.07, 23.81], [5.56, 0.51, 23.82], [5.56, 7.35, 23.97], [1.85, 0.98, 25.93], [1.85, 6.88, 26.08], [0.19, 4.71, 26.09], [3.52, 4.71, 26.09], [5.56, 1.05, 26.18], [3.81, 10.5, 26.43], [7.32, 10.5, 26.43], [3.62, 2.23, 27.08], [0.09, 2.22, 27.08], [1.86, 11.71, 27.34], [7.24, 8.01, 27.44], [3.82, 8.03, 27.54], [5.53, 5.9, 27.38], [5.56, 11.74, 27.56], [1.67, 5.29, 29.53], [1.82, 12.29, 29.67], [7.39, 1.65, 29.72], [3.61, 1.65, 29.74], [5.44, 5.18, 29.7], [3.58, 8.5, 30.15], [7.28, 8.54, 30.04], [3.48, 4.15, 30.68], [7.35, 4.1, 30.75], [1.67, 7.25, 31.13], [6.92, 11.12, 30.37], [3.81, 11.01, 31.03], [5.5, 0.42, 31.18], [5.47, 7.27, 31.06], [5.52, 0.79, 59.55], [1.42, 0.79, 59.55], [5.11, 2.97, 58.53], [1.81, 2.97, 58.53], [7.18, 6.58, 58.48], [7.17, 4.53, 58.41], [3.47, 0.56, 58.02], [3.46, 4.34, 57.34], [7.19, 1.14, 56.61], [7.17, 3.81, 55.98], [3.47, 1.35, 55.59], [3.47, 3.39, 55.51], [5.68, 6.46, 54.91], [1.26, 6.45, 54.88], [5.12, 4.02, 54.47], [1.81, 4.0, 54.47], [5.52, 0.82, 52.38], [1.41, 0.85, 52.37], [5.02, 3.24, 52.01], [1.92, 3.29, 51.99], [7.17, 6.59, 51.31], [7.16, 4.54, 51.26], [3.48, 0.55, 50.96], [3.49, 4.32, 50.36], [7.19, 1.14, 49.48], [7.19, 3.74, 48.88], [3.45, 1.36, 48.58], [3.47, 3.4, 48.52], [5.62, 6.47, 47.84], [1.31, 6.42, 47.82], [5.12, 4.02, 47.46], [1.81, 4.0, 47.45], [5.52, 0.82, 45.37], [1.41, 0.85, 45.36], [5.02, 3.24, 45.0], [1.92, 3.29, 44.98], [7.17, 6.59, 44.3], [7.16, 4.54, 44.25], [3.48, 0.55, 43.94], [3.49, 4.32, 43.34], [7.19, 1.14, 42.47], [7.19, 3.74, 41.87], [3.45, 1.36, 41.57], [3.47, 3.4, 41.51], [5.62, 6.47, 40.83], [1.31, 6.42, 40.81], [5.12, 4.02, 40.45], [1.81, 4.0, 40.44], [5.52, 0.82, 38.36], [1.41, 0.85, 38.35], [4.98, 3.27, 37.95], [1.97, 3.28, 37.93], [7.18, 6.58, 37.27], [7.18, 4.54, 37.26], [3.46, 0.7, 36.91], [3.49, 4.39, 36.3], [7.18, 1.19, 35.49], [7.2, 3.85, 34.86], [3.53, 1.41, 34.53], [3.48, 3.47, 34.45], [5.58, 6.52, 33.6], [1.31, 6.48, 33.59], [5.17, 4.02, 33.4], [1.79, 3.98, 33.4], [5.52, 7.15, 59.55], [1.42, 7.15, 59.55], [5.11, 9.34, 58.53], [1.81, 9.34, 58.53], [7.18, 0.22, 58.48], [7.17, 10.9, 58.41], [3.47, 6.92, 58.02], [3.46, 10.71, 57.34], [7.19, 7.51, 56.61], [7.17, 10.18, 55.98], [3.47, 7.71, 55.59], [3.47, 9.76, 55.51], [5.68, 0.1, 54.91], [1.26, 0.08, 54.88], [5.12, 10.39, 54.47], [1.81, 10.37, 54.47], [5.52, 7.19, 52.38], [1.41, 7.21, 52.37], [5.02, 9.61, 52.01], [1.92, 9.66, 51.99], [7.17, 0.22, 51.31], [7.16, 10.91, 51.26], [3.48, 6.91, 50.96], [3.49, 10.69, 50.36], [7.19, 7.51, 49.48], [7.19, 10.1, 48.88], [3.45, 7.72, 48.58], [3.47, 9.77, 48.52], [5.62, 0.11, 47.84], [1.31, 0.05, 47.82], [5.12, 10.39, 47.46], [1.81, 10.37, 47.45], [5.52, 7.19, 45.37], [1.41, 7.21, 45.36], [5.02, 9.61, 45.0], [1.92, 9.66, 44.98], [7.17, 0.22, 44.3], [7.16, 10.91, 44.25], [3.48, 6.91, 43.94], [3.49, 10.69, 43.34], [7.19, 7.51, 42.47], [7.19, 10.1, 41.87], [3.45, 7.72, 41.57], [3.47, 9.77, 41.51], [5.62, 0.11, 40.83], [1.31, 0.05, 40.81], [5.12, 10.39, 40.45], [1.81, 10.37, 40.44], [5.52, 7.19, 38.36], [1.41, 7.21, 38.35], [4.97, 9.63, 37.95], [1.95, 9.64, 37.93], [7.17, 0.21, 37.3], [7.17, 10.9, 37.22], [3.47, 6.99, 36.94], [3.46, 10.75, 36.28], [7.18, 7.45, 35.4], [7.33, 10.07, 34.85], [3.45, 7.74, 34.57], [3.53, 9.77, 34.46], [5.75, 0.24, 33.71], [1.45, 12.63, 34.23], [5.21, 10.36, 33.45], [1.93, 10.42, 33.27]], "relaxed_positions_A": [[1.86, 5.37, 7.93], [1.85, 12.38, 7.65], [0.33, 1.64, 8.55], [3.38, 1.64, 8.55], [5.56, 5.44, 7.82], [3.79, 8.62, 8.26], [7.34, 8.62, 8.25], [3.71, 4.21, 9.01], [7.41, 4.22, 9.01], [1.86, 7.5, 9.22], [0.1, 11.1, 9.29], [3.6, 11.1, 9.29], [5.57, 0.37, 9.43], [5.56, 7.47, 9.44], [1.85, 0.99, 11.51], [1.86, 6.88, 11.61], [0.18, 4.73, 11.6], [3.53, 4.73, 11.6], [5.56, 1.03, 11.73], [3.79, 10.51, 11.96], [7.33, 10.51, 11.96], [3.61, 2.23, 12.62], [0.1, 2.23, 12.62], [1.85, 11.68, 12.87], [7.23, 8.02, 12.96], [3.9, 8.02, 12.96], [5.56, 5.85, 12.97], [5.56, 11.75, 13.13], [1.85, 5.38, 15.08], [1.85, 12.22, 15.24], [0.19, 1.66, 15.25], [3.52, 1.66, 15.25], [5.56, 5.31, 15.34], [3.81, 8.59, 15.59], [7.32, 8.59, 15.59], [3.61, 4.14, 16.24], [0.1, 4.14, 16.24], [1.85, 7.42, 16.49], [7.23, 11.07, 16.58], [3.9, 11.07, 16.58], [5.56, 0.51, 16.59], [5.56, 7.35, 16.74], [1.85, 0.98, 18.7], [1.85, 6.88, 18.85], [0.19, 4.71, 18.86], [3.52, 4.71, 18.86], [5.56, 1.05, 18.95], [3.81, 10.5, 19.2], [7.32, 10.5, 19.2], [3.61, 2.23, 19.85], [0.1, 2.23, 19.85], [1.85, 11.68, 20.1], [7.23, 8.02, 20.19], [3.9, 8.02, 20.19], [5.56, 5.85, 20.2], [5.56, 11.75, 20.36], [1.85, 5.38, 22.31], [1.85, 12.22, 22.47], [0.19, 1.66, 22.48], [3.52, 1.66, 22.48], [5.56, 5.31, 22.57], [3.81, 8.59, 22.82], [7.32, 8.59, 22.82], [3.61, 4.14, 23.47], [0.1, 4.14, 23.47], [1.85, 7.42, 23.72], [7.23, 11.07, 23.81], [3.9, 11.07, 23.81], [5.56, 0.51, 23.82], [5.56, 7.35, 23.97], [1.85, 0.98, 25.93], [1.85, 6.88, 26.08], [0.19, 4.71, 26.09], [3.52, 4.71, 26.09], [5.56, 1.05, 26.18], [3.81, 10.5, 26.43], [7.32, 10.5, 26.43], [3.6, 2.23, 27.08], [0.1, 2.23, 27.08], [1.86, 11.69, 27.34], [7.21, 8.01, 27.41], [3.85, 8.04, 27.52], [5.53, 5.87, 27.4], [5.56, 11.73, 27.56], [1.73, 5.29, 29.61], [1.81, 12.22, 29.68], [7.41, 1.59, 29.72], [3.64, 1.52, 29.7], [5.5, 5.25, 29.75], [3.62, 8.51, 30.15], [7.29, 8.53, 30.03], [3.51, 4.07, 30.59], [7.42, 4.07, 30.72], [1.7, 7.35, 31.21], [6.87, 11.09, 30.37], [3.85, 11.01, 31.04], [5.52, 0.44, 31.23], [5.5, 7.31, 31.13], [5.52, 0.82, 59.54], [1.42, 0.82, 59.54], [5.12, 3.0, 58.52], [1.82, 3.0, 58.52], [7.18, 6.61, 58.47], [7.18, 4.56, 58.4], [3.47, 0.59, 58.01], [3.47, 4.37, 57.33], [7.2, 1.17, 56.6], [7.18, 3.84, 55.97], [3.47, 1.38, 55.58], [3.47, 3.42, 55.5], [5.68, 6.49, 54.9], [1.27, 6.48, 54.87], [5.12, 4.05, 54.46], [1.81, 4.04, 54.46], [5.52, 0.85, 52.37], [1.41, 0.88, 52.36], [5.03, 3.27, 52.0], [1.92, 3.32, 51.98], [7.18, 6.62, 51.3], [7.17, 4.58, 51.25], [3.48, 0.58, 50.95], [3.49, 4.36, 50.35], [7.2, 1.17, 49.47], [7.19, 3.77, 48.87], [3.45, 1.39, 48.57], [3.47, 3.43, 48.51], [5.63, 6.5, 47.83], [1.31, 6.45, 47.81], [5.12, 4.05, 47.45], [1.81, 4.04, 47.44], [5.52, 0.85, 45.36], [1.41, 0.88, 45.35], [5.03, 3.27, 44.99], [1.92, 3.32, 44.97], [7.18, 6.62, 44.29], [7.17, 4.58, 44.24], [3.48, 0.58, 43.93], [3.49, 4.36, 43.33], [7.2, 1.17, 42.46], [7.19, 3.77, 41.86], [3.45, 1.39, 41.56], [3.47, 3.43, 41.5], [5.63, 6.5, 40.82], [1.31, 6.45, 40.8], [5.12, 4.05, 40.44], [1.81, 4.04, 40.43], [5.52, 0.85, 38.35], [1.41, 0.88, 38.34], [5.0, 3.3, 37.96], [1.96, 3.32, 37.93], [7.18, 6.61, 37.26], [7.19, 4.57, 37.23], [3.47, 0.68, 36.92], [3.5, 4.38, 36.26], [7.19, 1.23, 35.48], [7.16, 3.88, 34.81], [3.5, 1.39, 34.51], [3.48, 3.45, 34.41], [5.61, 6.5, 33.64], [1.36, 6.47, 33.62], [5.15, 4.01, 33.32], [1.78, 3.99, 33.36], [5.52, 7.18, 59.54], [1.42, 7.18, 59.54], [5.12, 9.37, 58.52], [1.82, 9.37, 58.52], [7.18, 0.25, 58.47], [7.18, 10.93, 58.4], [3.47, 6.95, 58.01], [3.47, 10.74, 57.33], [7.2, 7.54, 56.6], [7.18, 10.21, 55.97], [3.47, 7.74, 55.58], [3.47, 9.79, 55.5], [5.68, 0.13, 54.9], [1.27, 0.11, 54.87], [5.12, 10.42, 54.46], [1.81, 10.4, 54.46], [5.52, 7.22, 52.37], [1.41, 7.24, 52.36], [5.03, 9.64, 52.0], [1.92, 9.69, 51.98], [7.18, 0.25, 51.3], [7.17, 10.94, 51.25], [3.48, 6.94, 50.95], [3.49, 10.72, 50.35], [7.2, 7.54, 49.47], [7.19, 10.13, 48.87], [3.45, 7.75, 48.57], [3.47, 9.8, 48.51], [5.63, 0.14, 47.83], [1.31, 0.09, 47.81], [5.12, 10.42, 47.45], [1.81, 10.4, 47.44], [5.52, 7.22, 45.36], [1.41, 7.24, 45.35], [5.03, 9.64, 44.99], [1.92, 9.69, 44.97], [7.18, 0.25, 44.29], [7.17, 10.94, 44.24], [3.48, 6.94, 43.93], [3.49, 10.72, 43.33], [7.2, 7.54, 42.46], [7.19, 10.13, 41.86], [3.45, 7.75, 41.56], [3.47, 9.8, 41.5], [5.63, 0.14, 40.82], [1.31, 0.09, 40.8], [5.12, 10.42, 40.44], [1.81, 10.4, 40.43], [5.52, 7.22, 38.35], [1.41, 7.24, 38.34], [4.99, 9.67, 37.96], [1.93, 9.68, 37.95], [7.18, 0.25, 37.29], [7.17, 10.94, 37.2], [3.47, 6.95, 36.98], [3.46, 10.75, 36.29], [7.19, 7.49, 35.39], [7.35, 10.09, 34.82], [3.47, 7.74, 34.6], [3.55, 9.77, 34.48], [5.78, 0.2, 33.75], [1.41, 12.63, 34.17], [5.23, 10.35, 33.46], [1.94, 10.4, 33.27]], "largest_force_eV_per_A": 0.025}, "notes_on_the_results": {"warnings": ["Alone, the slab of Cd₂GeAs₄ has states deep in its gap, as a face that isn't fully reconstructed does. Its bare levels, the dipole and the work may therefore be far from a real surface's, and so may the line-up where the crystals hardly bond.", "The joined cell has next to no gap in r²SCAN, so the offsets depend on how the states there are filled.", "The comparison with measurements had no search of the whole zone, and took every spin–orbit shift from r²SCAN, so it doesn't test how the edges of Cd₂GeAs₄ are found here."]}, "run_times": ["structure search with the learned potential PET-MAD and D3 (226 atoms): 431 s on 16 vCPUs (AMD EPYC).", "r²SCAN+rVV10 potentials and edges of a bulk crystal in our DFT code, 2 runs (16 to 28 atoms): 18 to 20 s each on 16 vCPUs (AMD EPYC, Intel Xeon).", "HSE06 band edges of a bulk crystal in our DFT code (28 atoms): 53 s on 60 vCPUs (AMD EPYC).", "HSE06 band edges of a bulk crystal in our DFT code (16 atoms): 8 s on 16 vCPUs (AMD EPYC).", "r²SCAN+rVV10 relaxation of a slab in our DFT code, 3 runs (98 to 226 atoms): 217 to 1,137 s each on 16 vCPUs (AMD EPYC, Intel Xeon).", "r²SCAN+rVV10 single point of a slab in our DFT code (226 atoms): 301 s on 60 vCPUs (AMD EPYC).", "r²SCAN+rVV10 single point of a slab in our DFT code, 2 runs (98 to 128 atoms): 115 to 169 s each on 16 vCPUs (AMD EPYC, Intel Xeon).", "HSE06 band edges of Cd₂GeAs₄, at listed points and over the zone, in our DFT code (28 atoms): 30 s on 16 vCPUs (AMD EPYC).", "HSE06 band edges of Ag₃PS₄, at listed points and over the zone, in our DFT code (16 atoms): 15 s on 16 vCPUs (Intel Xeon)."]}